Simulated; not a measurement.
{"solid": "CuH", "about": "A crystal that was tested as a rival to conductors in their atomic layer deposition. It may be unstable, or no solid at these temperatures. It was relaxed from a database's structure, with no shaking. No other forms were searched, so this needn't be the lowest or the usual one.", "method": "Plane-wave PAW DFT, with no Hubbard U or spin–orbit coupling. rev-vdW-DF2 made the structures, and the other functionals are single points on those. Each energy had a search for lower electronic states, and is extrapolated to no smearing. optB88-vdW is close kin to rev-vdW-DF2, so their agreement shows little, and RPBE has no dispersion, which leaves layered and molecular crystals strained or unbound. Every functional's thermal terms come from rev-vdW-DF2's harmonic phonons (by phonopy), at a fixed volume, with no electronic, magnetic or configurational entropy. Melting, sublimation and other changes of phase are ignored.", "lab_check": "This sort of solid hasn't been checked against measurements here.", "formation_in_eV_an_atom": {"from": "solid Cu and H₂ as an ideal gas at 1 bar", "static_energy": {"rev-vdW-DF2": 0.143, "r²SCAN+rVV10": 0.106, "optB88-vdW": 0.144, "RPBE": 0.192}, "agreement_on_that": "The methods agree on the sign, and range over 0.09 eV an atom, or 59% of their mean.", "enthalpy_at_298_K": {"rev-vdW-DF2": 0.153, "r²SCAN+rVV10": 0.117, "optB88-vdW": 0.155, "RPBE": 0.202}, "free_energy_at_200_°C": {"rev-vdW-DF2": 0.276, "r²SCAN+rVV10": 0.239, "optB88-vdW": 0.277, "RPBE": 0.324}, "free_energy_at_300_°C": {"rev-vdW-DF2": 0.303, "r²SCAN+rVV10": 0.266, "optB88-vdW": 0.304, "RPBE": 0.351}, "free_energy_at_400_°C": {"rev-vdW-DF2": 0.33, "r²SCAN+rVV10": 0.294, "optB88-vdW": 0.331, "RPBE": 0.379}}, "in_rev-vdW-DF2": {"space_group": "P6_3mc (186)", "volume_in_Å³_an_atom": 8.02, "shortest_distances_in_Å": {"Cu–Cu": 2.815, "Cu–H": 1.733, "H–H": 2.815}, "structure": {"cell": {"a_Å": 2.846, "b_Å": 2.846, "c_Å": 4.572, "alpha": 90.0, "beta": 90.0, "gamma": 120.0}, "fractional_positions": "Cu 0.6667 0.3333 0.4976; Cu 0.3333 0.6667 0.9976; H 0.6667 0.3333 0.8774; H 0.3333 0.6667 0.3774"}, "phonons": {"atoms_in_the_supercell": 64, "highest_in_cm⁻¹_with_no_LO–TO_splitting": 1167, "zero_point_energy_in_eV_an_atom": 0.109, "entropy_at_298_K_in_J/K_a_mole_of_formula_units": 48.8}}, "Kohn–Sham_gap_in_eV_on_the_k-mesh,_which_can_miss_the_band_edges_or_a_crossing": {"rev-vdW-DF2": 0.58, "r²SCAN+rVV10": 0.73, "optB88-vdW": 0.62, "RPBE": 0.6}, "run_times": ["rev-vdW-DF2 relaxation of a crystal (4 atoms): 5 s on 16 vCPUs (AMD EPYC).", "rev-vdW-DF2 single point, with a search for lower electronic states (4 atoms): 11 s on 16 vCPUs (AMD EPYC).", "r²SCAN+rVV10 single point, with a search for lower electronic states (4 atoms): 13 s on 16 vCPUs (AMD EPYC).", "optB88-vdW single point, with a search for lower electronic states (4 atoms): 9 s on 16 vCPUs (AMD EPYC).", "RPBE single point, with a search for lower electronic states (4 atoms): 6 s on 16 vCPUs (AMD EPYC).", "rev-vdW-DF2 forces for phonopy's finite displacements, in the DFT code (64 atoms): 88 s on 16 vCPUs (AMD EPYC)."]}